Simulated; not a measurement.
{"reaction": "Si(CH3)3(N(CH3)2) + Si(O)(OSiH3)3 → Si(CH2)(CH3)2(N(CH3)2) + Si(OH)(OSiH3)3", "site": "Si(O)(OSiH3)3 stands for a non-bridging oxygen, which is an Si–O radical. The surface is silica.", "what": "Abstraction. It breaks C–H, and makes O–H.", "about": "In area-selective deposition, unwanted growth often starts at a few sites or flaws of the surface that should stay bare. This is one first reaction at such a site, of a precursor, a fragment of one, an inhibitor, a co-reactant or a by-product. The second reactant is a small molecule that stands for one site of a surface, and its other groups only cap the bonds that would go on into the solid. It's free in the gas, so it lacks the solid's stiffness, crowding and neighbouring sites, and a cap that bends round and binds can set a value or a trend. Each molecule is taken as a monomer, though some dimerise, as many of Al's do. The entropies and rates are those of two free molecules, so they don't give a chance of sticking to a surface. The reaction was listed by rule, so the same pair may react faster in another way, and its molecules may never have been made. A complex may be held by a cap, and needn't be the lowest. Formulas show which atoms were joined at the start, and no multiple bonds.", "method": {"program": "PySCF 2.15.1, in Gaussian basis sets with density fitting. Elements beyond Kr have scalar-relativistic core potentials, and lighter ones no relativity.", "search": "The learned potential OrbMol-v2 searched each molecule's shapes, conformers and spins. It sought the path from random guesses with the bonds half made, and by drawing the free molecules together, and followed each saddle down on both sides. Isomers of one complex are taken to interconvert freely.", "structures": "The lowest few forms of each molecule and the lowest path's saddles were relaxed in ωB97X-D3(BJ), in def2-TZVP with def2-SVP on C and H. So were that path's intermediates, and the reactants' complex and the deepest one where the potential binds them by over 34 kJ/mol, in one whole spin. That functional also gave the harmonic vibrations (by finite differences), the dipoles, the Mayer bond orders and the Hirshfeld charges, whose free atoms are spherical, spin-restricted Hartree–Fock ones.", "energies": "Single points on those structures in def2-TZVPD, with no counterpoise correction. ωB97M-V is the main method, and each molecule has the spin that is lowest in it. Open shells are unrestricted, and so is a singlet saddle, pair's complex or molecule with a partly filled d shell, where ωB97X-D3(BJ) finds that lower. Those states were tested for stability only in that functional, from which the others start. The d⁰ molecules of Cr, Ru and Os were tested too, unless a doubt says otherwise, but are taken as open shells only where all four functionals prefer that by 8 kJ/mol or more, since exact exchange favours it. Other singlet molecules are restricted and untested. r²SCAN has no exact exchange, and usually puts barriers too low. Spin–orbit coupling is left out, but for the levels of free O, OH and halogen atoms, which are from separate first-order PBE0 runs in our DFT code.", "CCSD(T)": "On restricted Hartree–Fock orbitals with a frozen core, in def2-TZVPP, plus MP2's change on going to def2-QZVPP. It isn't extrapolated to a complete basis. Transition metals' outer s and p shells, and the d shells of Ga to Br and In to I, are correlated in these valence bases with no counterpoise correction, which overbinds their saddles and complexes (by up to 26 kJ/mol, or 39%, in a few tests in MP2).", "thermal_terms": "Ideal gases at 1 bar, of rigid rotors with unscaled harmonic vibrations, each in one conformer. The entropy of modes under about 100 cm⁻¹ is damped by Grimme's formula. All the methods share these terms.", "rates": "Transition-state theory from the free reactants over each saddle, with Eckart's tunnelling. That is in series with their meeting, as hard spheres 5 Å across, and with the products' parting, by detailed balance with such a meeting (or for a single product, with its falling apart at kT/h). They're forward rates, in the limit of high pressure, with any complex in a steady state. An error of 10 kJ/mol changes one eightfold at 300 °C. The shared entropies' error can be tenfold too, and isn't in the spread."}, "known_errors": ["Against measurements on small molecules, ωB97M-V missed three of our five marks. Its reaction enthalpies are off by 7 kJ/mol on average (8%) in 27 cases with no transition metal, which passed, and by 20 (24%) in 14 with one, which missed. Its 16 rates of abstraction are off threefold on average, which passed. Its 12 other rates are off twentyfold, and their changes between like cases by 106%, which missed. The worst are its only two of transition metals: Ti(NMe2)4 with NH3 is ten million times too slow, for no known reason, and Fe(CO)4 with H2, which changes spin, 20,000 times too fast. Its 20 activation energies are off by 7 kJ/mol (42%), which missed. In that order CCSD(T), which lacks that Ti case, is off by 6%, 16%, elevenfold, eightfold and 21%. Four more cases have no calculated rate. Nearly all the rates are of silanes and germanes, and none is of Mo, W, Ru, Rh or Ir, nor of an exchange between centres, a silylation, an addition to an oxo or a transfer of O.", "In 47 random cases with a rate, most of them small, a separate search from other random starts gave one over ten times higher in 1 (2%), by 300,000 times, and over ten times lower in 2.", "DFT refines only the potential's lowest saddle for a stage, unless that fails. ", "No site's model was checked against a measurement on a surface. So a small difference between two sites may be chance."], "molecules": {"Si(CH3)3(N(CH3)2)": {"spin": "singlet", "reacting_bonds": ["C–H 1.10 Å, order 0.92"], "charges_e": ["C -0.24"], "dipole_D": 0.31, "symmetry_number": 1}, "Si(O)(OSiH3)3": {"spin": "doublet", "dipole_D": 1.33, "symmetry_number": 1}, "Si(CH2)(CH3)2(N(CH3)2)": {"spin": "doublet", "dipole_D": 0.34, "symmetry_number": 1}, "Si(OH)(OSiH3)3": {"spin": "singlet", "reacting_bonds": ["O–H 0.96 Å, order 0.93"], "charges_e": ["O -0.31"], "dipole_D": 0.85, "symmetry_number": 1}}, "reaction_enthalpy_at_298_K_kJ_mol": {"ωB97M-V": -83.9, "PW6B95-D3(BJ)": -80.3, "PBE0-D3(BJ)": -84.0, "r²SCAN-D4": -87.4, "CCSD(T)": -94.4, "range": "14.1 kJ/mol, 16% of their mean size", "signs": "agree"}, "of_which_zero_point_kJ_mol": -4.5, "reaction_entropy_at_298_K_J_mol_K": -1.9, "ωB97M-V_reaction_free_energy_at_1_bar_kJ_mol": {"100 °C": -83.4, "200 °C": -83.6, "300 °C": -84.1, "400 °C": -84.7}, "paths": [{"whole_spin": "doublet", "tries": 224, "path": "The lowest found. A lower one may exist.", "stages": [{"saddle_between": "the reactants' complex and the products' complex, by descents on the potential, whose saddle is like this one", "imaginary_mode_cm-1": "388i", "enthalpy_over_the_free_reactants_at_298_K_kJ_mol": {"ωB97M-V": -27.9, "PW6B95-D3(BJ)": -37.7, "PBE0-D3(BJ)": -38.7, "r²SCAN-D4": -48.3, "range": "20.4 kJ/mol, 53% of their mean size", "signs": "agree"}, "of_which_zero_point_kJ_mol": -1.2, "entropy_at_298_K_J_mol_K": -237.6, "parting": ["C–H 1.17 Å, order 0.71"], "forming": ["O–H 1.44 Å, order 0.22"], "charge_on_the_first_reactants_atoms_e": 0.17, "spin_on_them": 0.32, "structure_Å": "C 0.00 0.00 0.00; H 0.48 0.51 -0.85; H 0.51 0.32 0.93; H 0.18 -1.08 -0.12; N -1.43 0.26 0.02; C -2.11 -0.53 1.03; H -1.70 -0.36 2.05; H -3.19 -0.30 1.05; H -2.02 -1.61 0.81; Si -1.99 1.90 -0.18; C -2.15 2.78 1.46; H -2.47 3.82 1.32; H -2.90 2.28 2.11; H -1.19 2.79 2.00; C -3.67 1.91 -1.02; H -4.19 2.88 -0.96; H -4.38 1.17 -0.44; H -3.64 1.58 -2.06; C -0.81 2.83 -1.30; H -0.65 2.30 -2.25; H -1.23 3.82 -1.53; H 0.17 2.98 -0.82; O -5.39 0.17 -0.21; Si -5.17 -0.90 -1.46; O -5.60 -0.27 -2.89; Si -6.78 0.77 -3.38; H -8.03 0.52 -2.63; H -7.00 0.55 -4.83; H -6.33 2.17 -3.16; O -3.64 -1.39 -1.56; Si -2.31 -1.35 -2.52; H -1.18 -2.00 -1.81; H -2.60 -2.15 -3.74; H -1.96 0.02 -2.95; O -6.15 -2.14 -1.09; Si -6.38 -3.08 0.24; H -7.54 -2.57 1.02; H -6.66 -4.46 -0.21; H -5.17 -3.06 1.10"}], "lowest_complexes_found": [{"what": "the products' complex", "enthalpy_over_the_free_reactants_at_298_K_kJ_mol": {"ωB97M-V": -134.7, "PW6B95-D3(BJ)": -129.7, "PBE0-D3(BJ)": -139.1, "r²SCAN-D4": -140.1, "range": "10.4 kJ/mol, 8% of their mean size", "signs": "agree"}, "entropy_at_298_K_J_mol_K": -212.5, "parting": ["C–H 3.27 Å, order 0.00"], "forming": ["O–H 1.00 Å, order 0.86"], "charge_on_the_first_reactants_atoms_e": 0.3, "spin_on_them": 0.97}]}], "rates": {"°C": [100, 200, 300, 400], "log10_rate_constant_cm3_per_molecule_and_s": {"ωB97M-V": [-14.9, -15.6, -15.9, -16.2], "PW6B95-D3(BJ)": [-13.6, -14.5, -15.0, -15.4], "PBE0-D3(BJ)": [-13.4, -14.4, -14.9, -15.3], "r²SCAN-D4": [-12.1, -13.3, -14.1, -14.6], "range": [2.8, 2.3, 1.8, 1.6]}, "ωB97M-V_log10_chance_per_collision": [-5.3, -6.0, -6.4, -6.7], "ωB97M-V_limited_at_300_°C_by": "a saddle", "ωB97M-V_tunnelling_factor_at_the_highest_saddle": [1.0, 1.0, 1.0, 1.0]}, "doubts": ["Some of these results are doubtful; see the notes after them."], "notes_on_the_results": {"doubts": ["Its highest saddle lies below the free reactants in electronic energy, where transition-state theory overstates the rate. No barrier was sought on the way into the complex before it."]}, "run_times": ["search over shapes, conformers and spins, with the learned potential OrbMol-v2, 4 runs (17 to 22 atoms): 46 to 75 s each on 4 vCPUs (AMD EPYC, Intel Xeon).", "ωB97X-D3(BJ) relaxations and vibrations, and single points in four functionals, in PySCF, 2 runs (21 to 22 atoms): 660 to 1,095 s each on 8 vCPUs (AMD EPYC).", "ωB97X-D3(BJ) relaxations and vibrations, and single points in four functionals, in PySCF, 2 runs (17 to 18 atoms): 841 to 2,027 s each on 16 vCPUs (AMD EPYC, Intel Xeon).", "search for a reaction's path, with the learned potential OrbMol-v2, 2 runs (39 atoms): 1,591 to 1,942 s each on 16 vCPUs (AMD EPYC).", "ωB97X-D3(BJ) saddle search and vibrations, and single points in four functionals, in PySCF (39 atoms): 13,200 s on 32 vCPUs (AMD EPYC).", "ωB97X-D3(BJ) relaxation of a complex, its vibrations, and single points in four functionals, in PySCF (39 atoms): 14,059 s on 32 vCPUs (AMD EPYC).", "CCSD(T) in a triple-zeta basis, and MP2 in that and a quadruple-zeta one, in PySCF, 4 runs (17 to 22 atoms): 2,165 to 15,304 s each on 32 vCPUs (AMD EPYC, Intel Xeon)."]}